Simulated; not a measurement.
{"formula": "SrW6S8", "space_group": "R-3", "property": "plasma frequency and Fermi velocity", "method": {"name": "r²SCAN", "program": "The DFT code and BoltzTraP2 26.3.1", "known_error": "In our tests on 28 metals, its plasma frequencies missed the measured ones by 13% in the median and were mostly too high, most of all in the magnets Fe and FeSn, at 1.7 and 2.6 times the measured."}, "notes": ["BoltzTraP2 interpolated the bands from 120 irreducible k-points. The sums over the Fermi surface are at 300 K, without spin–orbit coupling. The plasma frequency is Drude's, unscreened. All electrons are taken to have one mean free path λ, which isn't calculated. Correlations that make electrons heavier are left out."], "values": {"plasma_frequency_eV": 1.32, "rms_fermi_velocity_1e5_m_per_s": 1.49, "resistivity_times_mean_free_path_1e-16_ohm_m2": 48.0, "lowest_plasma_frequency_eV": 1.29, "highest_plasma_frequency_eV": 1.38, "resistivity_times_mean_free_path_along_best_axis_1e-16_ohm_m2": 43.9, "resistivity_times_mean_free_path_along_worst_axis_1e-16_ohm_m2": 50.4}, "structure": {"cell": {"a": 9.292, "c": 11.592}, "sites": [["Sr", "3a", 0, 0, 0], ["W", "18f", 0.0139, 0.1715, 0.4044], ["S", "6c", 0, 0, 0.2447], ["S", "18f", 0.0085, 0.376, 0.2508]], "relaxed_in": "r²SCAN", "starting_structure": "a guess, made by putting other elements into another crystal's structure, and relaxing or resizing it with learned potentials"}, "ground_state": {"method": "r²SCAN", "program": "dft", "energy_above_hull_meV_per_atom": 131, "magnetic_order": "none"}, "notes_on_the_results": {"notes": ["The plasma frequency is 1.29 eV in the ab plane and 1.38 along c, with a root mean square of 1.32. On their own k-mesh, these sums have 0.58 states per eV and atom at the Fermi level.", "The resistivity times λ is 50.4 × 10⁻¹⁶ Ω m² in the ab plane and 43.9 along c, with a harmonic mean of 48.0.", "The remaining notes are on the crystal's structure and ground state.", "The ground state's Fermi level lies about 0.3 eV below a gap of about 1.6 eV, with 2 holes between them for every 15 atoms.", "Spin–orbit coupling takes the ground state's density of states at the Fermi level from 0.60 to 0.45 per eV per atom."]}, "run_times": {"this_property": ["r²SCAN single point with band energies, 3 runs (15 atoms, 175 k-points): from 6 s (bands at 120 k-points) to 24 s (bands at 320 k-points) on 16 vCPUs, summing to 40 s.", "BoltzTraP2, band interpolation and Boltzmann transport, 2 runs (15 atoms, 4 bands): 3 s (46 irreducible k-points) and 3 s (120 irreducible k-points) on 4 vCPUs (AMD EPYC).", "Together these used 11 vCPU-minutes."]}}